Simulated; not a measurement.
{"material": "amorphous Si₇₃Y₁₅Al₁₂ oxynitride with 35% N", "family": "silicate, aluminate and oxynitride glasses", "design": {"Al": 12, "Mg": 0, "Sr": 0, "La": 0, "Y": 15, "Sc": 0, "Ta": 0, "Ti": 0, "nitrogen": 35}, "nominal_atomic_percent": {"Si": 28.21, "Y": 5.8, "Al": 4.64, "O": 39.88, "N": 21.47}, "method": "One small cell of this glass, which a learned potential quenched from the melt. r²SCAN in the DFT code relaxed the atoms without spin, in a cell whose volume the potential had set, and HSE06 was run on the result. A gap lies between a cell's highest filled and lowest empty levels at Γ, so tail and defect states count. The formation energy is from the elements' crystals and O₂ and N₂ molecules, with no correction. The quench is many orders of magnitude faster than any real melt's, and the glass has no hydrogen or pores, so a deposited film may be denser or lighter. This composition may crystallise, unmix or lose nitrogen when it is really melted.", "check_against_measurements": "None of these values has been checked against measurements.", "atoms_in_the_cell": {"Al": 4, "N": 17, "O": 32, "Si": 22, "Y": 5}, "shows_crystalline_order": false, "formation_energy_ev_per_atom": -2.373, "r2scan_gap_ev": 3.728, "hse06_gap_ev": 4.696, "relaxation": {"converged": true, "steps": 8, "energy_change_ev": -0.103, "largest_force_left_ev_per_angstrom": 0.013}, "structure_from_the_learned_potential": {"cubic_cell_side_angstrom": 10.052, "positions_angstrom": {"Al": [[5.315, 6.408, 8.035], [4.017, 4.659, 9.914], [3.831, 1.715, 6.484], [6.111, 4.115, 3.166]], "N": [[7.895, 0.971, 7.765], [4.489, 4.864, 3.672], [5.535, 1.409, 7.085], [3.078, 5.687, 1.083], [7.251, 7.483, 0.885], [8.535, 7.802, 4.085], [5.506, 5.346, 6.475], [2.854, 5.768, 5.925], [8.317, 5.978, 6.271], [6.013, 2.256, 9.814], [3.7, 8.036, 4.249], [8.919, 8.844, 9.233], [6.174, 2.277, 2.606], [5.94, 9.603, 9.345], [0.534, 0.35, 7.175], [3.448, 7.015, 8.623], [9.598, 8.347, 1.996]], "O": [[7.333, 1.266, 4.913], [1.146, 6.959, 4.117], [7.426, 9.867, 2.576], [0.873, 2.193, 9.398], [8.782, 8.522, 6.671], [3.165, 8.42, 1.038], [2.059, 4.045, 3.042], [5.253, 10.02, 3.93], [1.305, 1.701, 2.117], [0.812, 9.504, 4.283], [5.572, 5.494, 9.613], [1.152, 9.905, 0.322], [4.079, 0.91, 1.318], [0.957, 5.75, 7.642], [2.754, 0.652, 5.414], [6.32, 8.081, 5.62], [2.878, 1.331, 7.984], [3.22, 4.436, 8.396], [8.995, 1.214, 0.836], [1.044, 3.04, 6.9], [3.829, 3.226, 5.67], [6.823, 7.321, 8.353], [8.163, 5.179, 9.655], [9.871, 3.732, 1.58], [4.173, 3.522, 1.288], [6.798, 4.807, 1.701], [1.889, 8.258, 6.254], [1.045, 7.349, 9.955], [7.165, 4.466, 4.431], [0.011, 3.09, 4.188], [7.55, 3.359, 6.656], [6.184, 7.684, 3.082]], "Si": [[3.383, 4.691, 2.41], [6.61, 0.868, 3.493], [7.912, 7.546, 5.631], [5.162, 2.12, 1.211], [1.28, 1.805, 7.856], [7.084, 1.792, 6.445], [2.698, 7.081, 0.238], [0.063, 8.134, 3.607], [0.708, 3.164, 2.767], [0.515, 1.346, 0.693], [2.577, 5.772, 7.688], [9.052, 9.79, 7.708], [6.312, 1.047, 8.621], [5.346, 8.328, 4.293], [2.511, 7.246, 5.09], [7.715, 8.212, 2.518], [6.945, 5.855, 0.479], [0.101, 8.622, 0.439], [1.462, 9.78, 5.837], [4.227, 4.764, 5.41], [7.146, 8.465, 9.527], [7.083, 4.807, 5.992]], "Y": [[3.062, 9.924, 3.031], [0.427, 4.577, 5.644], [3.701, 9.797, 9.494], [9.176, 6.573, 8.324], [8.047, 3.115, 0.633]]}}, "structure_relaxed_by_dft": {"cubic_cell_side_angstrom": 10.052, "positions_angstrom": {"Al": [[5.329, 6.385, 8.039], [4.024, 4.627, 9.921], [3.835, 1.734, 6.497], [6.115, 4.119, 3.16]], "N": [[7.888, 0.98, 7.776], [4.496, 4.88, 3.664], [5.529, 1.398, 7.096], [3.064, 5.667, 1.071], [7.288, 7.477, 0.902], [8.525, 7.778, 4.068], [5.512, 5.359, 6.46], [2.858, 5.761, 5.927], [8.31, 5.983, 6.269], [5.992, 2.242, 9.815], [3.694, 8.037, 4.261], [8.913, 8.842, 9.227], [6.139, 2.276, 2.617], [5.946, 9.595, 9.353], [0.53, 0.369, 7.171], [3.449, 7.011, 8.633], [9.638, 8.38, 1.997]], "O": [[7.311, 1.3, 4.915], [1.136, 6.944, 4.154], [7.437, 9.877, 2.614], [0.863, 2.217, 9.385], [8.781, 8.533, 6.659], [3.175, 8.406, 1.042], [2.032, 4.074, 3.076], [5.238, 10.027, 3.943], [1.315, 1.725, 2.09], [0.829, 9.484, 4.287], [5.564, 5.493, 9.628], [1.167, 9.923, 0.287], [4.067, 0.886, 1.316], [0.968, 5.727, 7.658], [2.737, 0.667, 5.417], [6.327, 8.088, 5.605], [2.878, 1.335, 7.996], [3.252, 4.426, 8.382], [9.008, 1.221, 0.804], [1.067, 3.04, 6.88], [3.873, 3.222, 5.646], [6.826, 7.308, 8.376], [8.144, 5.177, 9.632], [9.853, 3.756, 1.583], [4.155, 3.502, 1.295], [6.822, 4.799, 1.703], [1.903, 8.272, 6.282], [1.05, 7.368, 9.947], [7.165, 4.439, 4.437], [0.005, 3.061, 4.177], [7.528, 3.367, 6.686], [6.156, 7.704, 3.068]], "Si": [[3.373, 4.683, 2.418], [6.598, 0.883, 3.502], [7.906, 7.55, 5.628], [5.154, 2.102, 1.211], [1.289, 1.826, 7.858], [7.07, 1.803, 6.45], [2.695, 7.069, 0.239], [0.056, 8.122, 3.604], [0.693, 3.171, 2.754], [0.519, 1.352, 0.677], [2.582, 5.755, 7.693], [9.05, 9.8, 7.705], [6.304, 1.042, 8.628], [5.343, 8.337, 4.292], [2.503, 7.253, 5.115], [7.693, 8.221, 2.538], [6.947, 5.849, 0.485], [0.112, 8.643, 0.433], [1.455, 9.783, 5.841], [4.238, 4.77, 5.4], [7.147, 8.45, 9.543], [7.088, 4.804, 5.99]], "Y": [[3.05, 9.923, 3.036], [0.465, 4.567, 5.586], [3.712, 9.76, 9.484], [9.182, 6.56, 8.316], [8.066, 3.119, 0.591]]}}, "run_times": ["a learned potential's quench at 7 K/ps in LAMMPS, 4 melts to a run, 4 runs (401 atoms): 5,337 to 6,026 s each on 4 vCPUs (AMD EPYC).", "a learned potential's quench of 6 small cells in LAMMPS (80 atoms): 319 s on 4 vCPUs (AMD EPYC).", "r²SCAN relaxation, 6 runs (80 to 83 atoms): 37 to 76 s each on 16 vCPUs (AMD EPYC, Intel Xeon).", "r²SCAN single point, 6 runs (80 to 83 atoms): 7 to 17 s each on 16 vCPUs (Intel Xeon).", "HSE06 single point, 6 runs (80 to 83 atoms): 14 to 36 s each on 16 vCPUs (AMD EPYC, Intel Xeon)."]}